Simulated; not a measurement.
{"formula": "K2HgF6", "space_group": "P-3m1", "property": "band gap", "method": {"name": "HSE06, without phonons or spin–orbit coupling, but for the values that name the coupling", "program": "dft", "known_error": "We have no test on such magnets, and in our tests on 44 magnetic insulators of 3d metals HSE06 missed the measured gap by 0.7 eV on average."}, "notes": ["Whether the gap is direct is judged in the zone of the magnetic cell, which is twice as large as the crystal's primitive cell and folds its bands.", "That is with the moments along c, and is only an estimate, since a magnet's band edges may be other states in the two methods.", "The remaining notes are on the crystal's structure and ground state.", "r²SCAN can choose the wrong magnetic order, or give one to a crystal that really has none."], "caution": "The crystal's structure or ground state is in some doubt; see the notes after the results.", "structure": {"cell": {"a": 5.957, "c": 4.547}, "sites": [["K", "2d", "1/3", "2/3", 0.2759], ["Hg", "1a", 0, 0, 0], ["F", "6i", 0.1725, 0.8275, 0.7649]], "relaxed_in": "r²SCAN", "starting_structure": "a guess, made by putting other elements into another crystal's structure, and relaxing or resizing it with learned potentials"}, "values": {"band_gap_eV": 2.38, "gap_type": "indirect", "least_direct_gap_eV": 2.47, "band_gap_with_spin_orbit_eV": 2.34, "sizes_of_the_largest_moments_within_atomic_spheres_μB": {"Hg": 0.59, "F": 0.24}}, "ground_state": {"method": "r²SCAN", "program": "dft", "energy_above_hull_meV_per_atom": 0, "band_gap_eV": 1.04, "band_gap_with_spin_orbit_eV": 1.0, "magnetic_order": "antiferromagnetic"}, "notes_on_the_results": {"notes": ["The gap with spin–orbit coupling is HSE06's, less the 0.04 eV that the coupling takes from the gap in r²SCAN on this structure.", "The remaining notes are on the crystal's structure and ground state.", "Learned potentials relaxed some other structures of this formula and put them higher, and DFT didn't calculate them, so one may still be lower."]}, "run_times": {"this_property": ["HSE06 single point with band energies (18 atoms, 30 k-points, bands at 10 k-points, spin-polarised): 80 s on 16 vCPUs (Intel Xeon)."]}}